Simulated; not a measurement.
{"material": "R-3m PtCoO₂(0001) on P3₂21 SiO₂(01-11)", "family": "metals on semiconductors and insulators", "design": {"substrate": "SiO2", "film": "PtCoO2", "fit": 1}, "method": "One abrupt interface between two stoichiometric slabs in vacuum, at 0 K, with the film strained to the substrate. Indices are on the axes of each space group's standard setting. Each crystal was relaxed beforehand in r²SCAN+rVV10 in VASP. The learned potential PET-MAD ranked its faces and endings, and with D3 chose the arrangement, and but for magnetic metals and some other magnets set the film's thinning and inner displacements and each slab's far face, which DFT holds as they are. r²SCAN+rVV10 in our DFT code (PAW, 480 eV, dipole correction) relaxed up to 6 Å on each side of the interface, and the same atoms of each slab alone, for up to three pairs of endings. The values are those of the pair with the highest work of separation less the cost of its two cuts, which is the potential's less what the bare slabs gain in DFT. Band edges are those of the unstrained bulk crystals in HSE06, plus any spin–orbit shift from r²SCAN in VASP, lined up by the atoms' potentials in each slab's middle, and followed to the interface along any field there.", "check_against_measurements": {"summary": "The barriers were compared with published measurements on 249 pairs, whatever face was measured and with a pair's two barriers related by its measured gap, and were 0.45 eV off for electrons and 0.53 for holes (root mean square), with the largest misses on wide gaps. Their differences between two substrates under one metal beat predicting none, though for electrons only narrowly without the gaps of over 5 eV, but those between two metals on one substrate didn't: they were 0.44 eV off against 0.38, though 70% of those measured at 0.2 eV or more had the right sign. The works were compared with those of 62 pairs, mostly from liquid drops on ceramics or glass and then raised by 28% (the median by which the solid metals' calculated surface energies exceed their liquids' measured surface tensions), and were 0.76 J/m² too high on average, most of all on nitrides, SiC and diamond, and their differences were worse than predicting none (1.04 against 0.54 J/m²). The dipole is unchecked. Where two metals' barriers were calculated to differ by 0.65 eV or more, the measured difference was typically a third of that, so a ranking of metals is the calculation's, and may not hold in real contacts. The 25 electron barriers that were calculated at 0.6 eV or less, with 1.5 eV or more for holes, were 0.5 eV too low on average. About a fifth of the library was added after this comparison: most of its magnets, ordered alloys and semimetals, every crystal of over 24 atoms, and those with Pr, Nd or a noble gas. Eleven electron barriers with those metals, seven of them Cr's, were then 0.77 eV off, or 0.43 without Cr on BN, which was 2.2 eV too low. Three more were stopped unfinished.", "properties": {"electron barrier": {"bar": "missed, with an error in a change of substrate of 0.63 eV, against a bar of 0.40 and 1.31 for predicting no change", "least_change_taken_as_resolved": "0.65 eV"}, "hole barrier": {"bar": "missed, with an error in a change of substrate of 0.80 eV, against a bar of 0.40 and 1.71 for predicting no change", "least_change_taken_as_resolved": "0.8 eV"}}, "failed": {"a barrier's change between two metals on one substrate": "an error of 0.44 eV, against a bar of 0.40 and 0.38 for predicting no change", "work of separation": "an error in a change of 1.04 J/m², against a bar of 0.45 and 0.54 for predicting no change"}}, "known_limit": "Against measurements of liquid metals on crystals with a gap, this method's works of separation did worse than predicting no change. They are those of ideal, clean faces, and can be many times the measured ones, above all on diamond, SiC and nitrides.", "warnings": ["Nothing tests how far the two crystals would react in time, or whether this interface could be grown. Other faces, endings or oxygen contents can give very different values."], "caution": "Some of these results are doubtful; see the notes after them.", "substrate": {"formula": "SiO2", "space_group": "P3_221", "lattice_lengths_A": [4.874, 4.874, 5.383], "face": "(01-11)", "cells_in_the_ending": 1, "outer_planes_before_relaxing": "O, SiO at 0.9 Å, SiO₂ at 1.3 Å, SiO at 1.7 Å", "on_the_relaxed_bare_face": "each element's outermost atom lies at a depth of 0.0 Å for O and 0.9 Å for Si", "hse06_gap_eV": 7.86, "r2scan_rvv10_gap_without_spin_orbit_coupling_eV": 6.59, "spin_orbit_coupling_included": false, "bare_ionisation_energy_eV": 9.22, "bare_electron_affinity_eV": 1.36}, "film": {"formula": "PtCoO2", "space_group": "R-3m", "lattice_lengths_A": [2.815, 2.815, 17.819], "face": "(0001)", "cells_in_the_ending": 1, "outer_planes_before_relaxing": "Pt, O at 2.0 Å, Co at 3.0 Å", "on_the_relaxed_bare_face": "each element's outermost atom lies at a depth of 0.0 Å for Pt, 2.0 Å for O and 3.0 Å for Co", "note": "The lattice lengths are the unstrained crystal's, and the bare levels the strained film's.", "bare_work_function_eV": 5.36}, "fit": "5 cells of PtCoO₂(0001) on 1 of SiO₂(01-11), with [10-10] along [2-1-10], in 33.3 Å² and 94 atoms; the film is strained by −0.1% and −2.8% in the plane and +0.7% along its normal", "values": {"electron_barrier_eV": 3.51, "hole_barrier_eV": 4.36, "work_of_separation_J_per_m2": 2.32, "shortest_distance_across_A": 1.96, "interface_dipole_eV": 0.5}, "standard_errors": {"electron_barrier_eV": 0.14, "hole_barrier_eV": 0.14, "interface_dipole_eV": 0.14}, "definitions": {"electron_barrier_eV": "The substrate's conduction edge less the Fermi level.", "hole_barrier_eV": "The Fermi level less the substrate's valence edge.", "work_of_separation_J_per_m2": "The energy to part the interface into two relaxed slabs, with the film still strained.", "shortest_distance_across_A": "The shortest distance between an atom of the substrate and one of the film.", "interface_dipole_eV": "How far joining raises the film's levels against the substrate's, from where a common vacuum level puts them.", "standard_errors": "Rough allowances for tied endings, a field in a slab, charge in r²SCAN's bands or a semimetal's gap on the k-mesh. They aren't statistical, and leave out the method's own error."}, "search": ["the learned potential PET-MAD, with D3's dispersion, relaxed 32 placings of 2 pairs of endings, and has a work of separation of 2.25 J/m² for this one", "SiO₂ ends, before relaxing and in one cell of its face, in O, SiO at 0.9 Å, SiO₂ at 1.3 Å, SiO at 1.7 Å", "PtCoO₂ ends, before relaxing and in one cell of its face, in Pt, O at 2.0 Å, Co at 3.0 Å"], "other_endings": [], "bonding": "shortest distance across 1.96 Å (Pt–O, the film's atom first); contacts within 1.17 times their covalent radii and 0.7 Å of both atoms' shortest: Pt–O 6.0 per nm² at 1.96–2.24 Å, Pt–Si 3.0 per nm² at 2.24 Å", "structure": {"cell_A": [[4.874, 0.0, 0.0], [2.437, 6.84, 0.0], [0.0, 0.0, 44.8]], "symbols": "O Si O O Si O O Si O O Si O O Si O O Si O O Si O O Si O O Si O O Si O O Si O O Si O O Si O O Si O O Si O O Si O O Si O O Si O O Co O Pt O Co O Pt O Co O Pt O Co O Pt O Co O Pt O Co O Pt O Co O Pt O Co O Pt O Co O Pt O Co O Pt", "substrate_atoms": 54, "positions_from_the_learned_potential_A": [[3.54, 5.48, 7.28], [3.81, 0.56, 9.25], [1.81, 3.47, 8.08], [4.76, 1.62, 8.55], [2.73, 4.82, 8.4], [2.3, 0.99, 9.1], [6.52, 5.86, 9.19], [1.31, 2.27, 8.97], [3.58, 4.31, 9.76], [1.1, 2.71, 10.53], [3.59, 4.7, 11.29], [4.15, 0.84, 11.2], [4.59, 5.97, 11.57], [5.05, 2.24, 11.72], [2.18, 5.14, 11.92], [4.02, 3.39, 12.15], [6.03, 6.33, 12.14], [1.11, 1.92, 12.98], [5.98, 6.65, 13.72], [1.13, 2.18, 14.57], [4.11, 5.11, 14.72], [2.09, 3.44, 14.89], [5.05, 6.4, 15.01], [4.53, 2.52, 15.12], [1.67, 0.85, 15.3], [3.57, 3.78, 15.44], [5.98, 6.16, 16.3], [3.54, 4.04, 17.04], [6.01, 6.42, 17.89], [1.67, 2.51, 18.04], [4.53, 0.84, 18.21], [2.61, 3.8, 18.33], [4.53, 6.76, 18.44], [6.55, 5.08, 18.62], [1.13, 1.18, 18.76], [3.54, 3.55, 19.62], [1.11, 1.44, 20.36], [3.56, 3.85, 21.2], [6.58, 6.81, 21.27], [4.53, 5.12, 21.36], [5.06, 1.24, 21.67], [2.1, 4.22, 21.78], [4.13, 2.53, 21.94], [5.98, 5.48, 21.94], [1.02, 0.99, 23.06], [5.75, 5.89, 23.48], [1.09, 1.11, 24.67], [4.15, 4.0, 24.45], [2.07, 2.32, 25.21], [5.09, 5.3, 24.81], [4.47, 1.43, 25.29], [4.07, 6.54, 25.37], [3.62, 2.89, 25.52], [6.35, 5.04, 25.74], [2.45, 6.38, 37.52], [4.07, 0.9, 36.63], [3.24, 2.27, 35.61], [3.25, 2.27, 33.64], [3.25, 2.26, 31.63], [2.43, 6.37, 30.65], [4.05, 0.9, 29.66], [4.13, 0.91, 27.64], [4.89, 5.01, 37.52], [4.07, 6.38, 36.63], [0.8, 0.9, 35.61], [0.81, 0.9, 33.64], [0.83, 0.9, 31.62], [4.86, 5.01, 30.67], [4.04, 6.36, 29.64], [4.04, 6.38, 27.63], [4.89, 2.27, 37.52], [4.07, 3.64, 36.63], [3.24, 5.01, 35.61], [3.25, 5.01, 33.64], [3.24, 5.02, 31.64], [4.86, 2.28, 30.66], [4.04, 3.66, 29.73], [3.96, 3.59, 27.62], [2.45, 3.64, 37.52], [6.5, 5.01, 36.63], [5.67, 6.38, 35.61], [5.68, 6.38, 33.64], [5.7, 6.39, 31.63], [2.43, 3.64, 30.67], [6.46, 5.0, 29.69], [6.38, 5.0, 27.69], [2.45, 0.9, 37.52], [1.63, 2.27, 36.63], [5.67, 3.64, 35.61], [5.68, 3.64, 33.64], [5.68, 3.64, 31.64], [2.43, 0.9, 30.63], [1.6, 2.28, 29.68], [1.64, 2.28, 27.67]], "relaxed_positions_A": [[3.54, 5.48, 7.28], [3.81, 0.56, 9.25], [1.81, 3.47, 8.08], [4.76, 1.62, 8.55], [2.73, 4.82, 8.4], [2.3, 0.99, 9.1], [6.52, 5.86, 9.19], [1.31, 2.27, 8.97], [3.58, 4.31, 9.76], [1.1, 2.71, 10.53], [3.59, 4.7, 11.29], [4.15, 0.84, 11.2], [4.59, 5.97, 11.57], [5.05, 2.24, 11.72], [2.18, 5.14, 11.92], [4.02, 3.39, 12.15], [6.03, 6.33, 12.14], [1.11, 1.92, 12.98], [5.98, 6.65, 13.72], [1.13, 2.18, 14.57], [4.11, 5.11, 14.72], [2.09, 3.44, 14.89], [5.05, 6.4, 15.01], [4.53, 2.52, 15.12], [1.67, 0.85, 15.3], [3.57, 3.78, 15.44], [5.98, 6.16, 16.3], [3.54, 4.04, 17.04], [6.01, 6.42, 17.89], [1.67, 2.51, 18.04], [4.53, 0.84, 18.21], [2.61, 3.8, 18.33], [4.53, 6.76, 18.44], [6.55, 5.08, 18.62], [1.13, 1.18, 18.76], [3.54, 3.55, 19.62], [1.11, 1.44, 20.36], [3.56, 3.83, 21.21], [6.57, 6.77, 21.2], [4.53, 5.1, 21.37], [5.04, 1.2, 21.66], [2.09, 4.2, 21.78], [4.1, 2.49, 21.92], [5.98, 5.48, 21.95], [0.98, 0.91, 23.04], [5.78, 5.93, 23.47], [1.15, 1.12, 24.64], [4.22, 4.02, 24.38], [2.19, 2.33, 24.92], [5.13, 5.32, 24.81], [4.56, 1.47, 25.31], [4.13, 6.56, 25.38], [3.65, 2.92, 25.47], [6.39, 5.05, 25.72], [2.44, 6.4, 37.52], [4.06, 0.93, 36.63], [3.23, 2.29, 35.61], [3.24, 2.29, 33.64], [3.24, 2.28, 31.64], [2.42, 6.39, 30.63], [4.04, 0.92, 29.63], [4.14, 0.94, 27.63], [4.88, 5.03, 37.52], [4.06, 6.4, 36.63], [0.79, 0.93, 35.61], [0.8, 0.93, 33.64], [0.82, 0.92, 31.62], [4.86, 5.03, 30.66], [4.04, 6.39, 29.61], [4.07, 6.42, 27.62], [4.88, 2.29, 37.52], [4.06, 3.66, 36.63], [3.23, 5.03, 35.61], [3.24, 5.03, 33.64], [3.24, 5.04, 31.64], [4.85, 2.3, 30.66], [4.03, 3.68, 29.71], [3.94, 3.6, 27.58], [2.44, 3.66, 37.52], [6.5, 5.03, 36.63], [5.67, 6.4, 35.61], [5.68, 6.4, 33.64], [5.7, 6.4, 31.63], [2.42, 3.66, 30.67], [6.46, 5.02, 29.68], [6.41, 5.02, 27.68], [2.44, 0.92, 37.52], [1.62, 2.29, 36.63], [5.67, 3.66, 35.61], [5.68, 3.66, 33.64], [5.67, 3.66, 31.64], [2.42, 0.92, 30.63], [1.59, 2.3, 29.7], [1.6, 2.31, 27.65]], "largest_force_eV_per_A": 0.038}, "notes_on_the_results": {"warnings": ["The slab of SiO₂ carries a field, by which its levels are put 0.92 eV higher at the interface than in its middle. The values are less sure for that.", "Alone, the slab of SiO₂ has states deep in its gap, as a face that isn't fully reconstructed does. Its bare levels, the dipole and the work may therefore be far from a real surface's, and so may the line-up where the crystals hardly bond.", "Alone, the slab of SiO₂ has rearranged, moving an atom of O by 1.9 Å. Its bare levels are that slab's, and the work is measured against it."]}, "run_times": ["structure search with the learned potential PET-MAD and D3 (94 atoms): 293 s on 16 vCPUs (AMD EPYC).", "r²SCAN+rVV10 potentials and edges of a bulk crystal in our DFT code (9 atoms): 8 s on 16 vCPUs (AMD EPYC).", "HSE06 band edges of a bulk crystal in our DFT code (9 atoms): 16 s on 16 vCPUs (AMD EPYC).", "r²SCAN+rVV10 relaxation of a slab in our DFT code, 3 runs (40 to 94 atoms): 60 to 163 s each on 16 vCPUs (AMD EPYC, Intel Xeon).", "r²SCAN+rVV10 single point of a slab in our DFT code, 3 runs (40 to 94 atoms): 46 to 258 s each on 16 vCPUs (AMD EPYC)."]}